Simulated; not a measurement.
{"title": "Ordered monolayers of R–COOH (R = biphenyl-4-yl) on bare wurtzite ZnO(10-10)", "method": "Plane-wave PAW DFT in VASP 6.6.1, at 0 K with no vibrations. rev-vdW-DF2 relaxed the structures, and r²SCAN+rVV10, optB88-vdW and BEEF-vdW are single points on those. The three vdW-DFs use VASP's recommended PAW datasets at 500 eV, and r²SCAN+rVV10 harder ones at 600 eV. The single points have real-space projectors, a dipole correction and on a metal a finer mesh of k-points than the relaxations. Smearing is Gaussian, of 0.15 eV on a metal and otherwise 0.03, and energies are extrapolated to none. At each density, rigid molecules with extended chains were packed from random starts, the learned potential PET-MAD-S with D3 relaxed and varied the best of those, and DFT relaxed the lowest few. The free molecule is the lowest of up to four conformers, with its chain extended. A second search on the potential began from the lowest arrangements of the heads and their protons that it had found with ethyl tails.", "known_errors": "This kind of calculation missed our marks against measured monolayers, each of which was compared at its measured density, or else at the one with the lowest energy per molecule. For 33 layers the change of work function was off by 0.5 to 0.6 eV (69 to 87%, by the functional), mostly too negative, which is about as poor as guessing one value. Only 8 of those were measured from a clean face, and there rev-vdW-DF2 was off by 0.4 eV (56%). The tilts of 22 were off by 23° (109%), mostly too large. The thicknesses of 13 were off by 18%, and the densities of 18 by 19%, both mostly too small. The energies are unchecked. A second, harder search of 55 random layers found a packing over 0.1 eV lower for 3 of them, by up to 0.3 eV (16%). It moved their changes of work function, which depend strongly on the packing, by about 0.14 eV (12%) on average, and by up to 1.6 eV. Finer k-points moved 16 layers' energies by at most 0.02 eV (0.3% on average). The layer is a perfect crystal with at most three molecules in its cell, on a flat face. So small a cell can space the heads unevenly, which overstates a layer's crowding. A real layer has disordered chains, domains and pinholes, and may rebuild the face, as thiolates do on Cu, Ag and Au by binding adatoms. The search started from the stated form of the head, with acidic protons free to move, so another form may be lower. No barrier to forming the layer, or to its falling apart, was calculated. The energies leave out the entropy that a gas loses on binding, and any solvent, so they don't by themselves say which density forms. ", "face": {"name": "bare wurtzite ZnO(10-10)", "made": "The slab was cut from the bulk crystal, with 4 bilayers, of which the lowest 2 are held. Its back is bare and relaxed. It keeps the lattice constants of r²SCAN+rVV10, and was relaxed again in each layer's own cell."}, "molecule": {"formula": "C₁₃H₁₀O₂", "smiles": "OC(=O)c1ccc(cc1)c1ccccc1", "R": "biphenyl-4-yl"}, "equation": "R–COOH → RCOO* + H*", "notation": "* marks what is on the face, and a negative energy is downhill from the clean face and the gas. The H* is on one of the face's anions. A tilt is from the face's normal, and the thickness runs from the clean face's highest atom to each molecule's highest, both other than H, and is averaged over the cell's molecules. The change of work function is that of the vacuum level over the face, against that under the slab. It leaves out band bending.", "layers": [{"molecules_per_nm²": 3.98, "area_per_molecule_Å²": 25.1, "molecules_in_the_cell": 2, "k_points": "2×3", "energy_of_the_equation_per_molecule_eV": {"rev-vdW-DF2": -2.7, "r²SCAN+rVV10": -2.99, "optB88-vdW": -3.12, "BEEF-vdW": -2.31}, "energy_per_area_in_rev-vdW-DF2_eV_per_nm²": -10.7, "change_of_work_function_eV": {"rev-vdW-DF2": -1.28, "r²SCAN+rVV10": -1.24, "optB88-vdW": -1.29, "BEEF-vdW": -1.17}, "tilt_of_each_tail_degrees": [35, 33], "thickness_Å": 9.4, "each_molecule's_bonds_to_the_face_Å": ["O–Zn 2.02, O–Zn 2.16", "O–Zn 1.97, O–Zn 2.18"], "packings_relaxed_with_the_potential": 463, "DFT's_other_packings_above_it_eV_per_molecule": [0.0, 0.04]}, {"molecules_per_nm²": 2.98, "area_per_molecule_Å²": 33.5, "molecules_in_the_cell": 1, "k_points": "3×3", "energy_of_the_equation_per_molecule_eV": {"rev-vdW-DF2": -2.97, "r²SCAN+rVV10": -3.24, "optB88-vdW": -3.38, "BEEF-vdW": -2.69}, "energy_per_area_in_rev-vdW-DF2_eV_per_nm²": -8.8, "change_of_work_function_eV": {"rev-vdW-DF2": -1.11, "r²SCAN+rVV10": -1.06, "optB88-vdW": -1.11, "BEEF-vdW": -1.02}, "tilt_of_each_tail_degrees": [49], "thickness_Å": 7.7, "each_molecule's_bonds_to_the_face_Å": ["O–Zn 1.98, O–Zn 2.04"], "packings_relaxed_with_the_potential": 218, "DFT's_other_packings_above_it_eV_per_molecule": [0.0, 0.15]}, {"molecules_per_nm²": 2.39, "area_per_molecule_Å²": 41.9, "molecules_in_the_cell": 2, "k_points": "1×3", "energy_of_the_equation_per_molecule_eV": {"rev-vdW-DF2": -2.9, "r²SCAN+rVV10": -3.19, "optB88-vdW": -3.3, "BEEF-vdW": -2.61}, "energy_per_area_in_rev-vdW-DF2_eV_per_nm²": -6.9, "change_of_work_function_eV": {"rev-vdW-DF2": -0.89, "r²SCAN+rVV10": -0.85, "optB88-vdW": -0.9, "BEEF-vdW": -0.82}, "tilt_of_each_tail_degrees": [53, 69], "thickness_Å": 6.7, "each_molecule's_bonds_to_the_face_Å": ["O–Zn 1.98, O–Zn 2.05", "O–Zn 1.98, O–Zn 2.04"], "packings_relaxed_with_the_potential": 457, "DFT's_other_packings_above_it_eV_per_molecule": [0.01, 0.01]}], "between_the_densities": {"molecules_per_nm²_with_the_lowest_energy_per_molecule": {"rev-vdW-DF2": 2.98, "r²SCAN+rVV10": 2.98, "optB88-vdW": 2.98, "BEEF-vdW": 2.98}, "one_density_is_within_0.05_eV_of_the_lowest_in_every_method": true, "energy_of_each_added_molecule_eV": {"from 2.39 to 2.98 per nm²": {"rev-vdW-DF2": -3.2, "r²SCAN+rVV10": -3.5, "optB88-vdW": -3.7, "BEEF-vdW": -3.0}, "from 2.98 to 3.98 per nm²": {"rev-vdW-DF2": -1.9, "r²SCAN+rVV10": -2.2, "optB88-vdW": -2.3, "BEEF-vdW": -1.2}}, "note": "An added molecule's energy is a small difference between two layers, which magnifies their errors several times."}, "structure_of_one_layer": {"molecules_per_nm²": 3.98, "cell_Å": [[-6.451, 5.196, 0.0], [-3.226, -5.196, 0.0], [0.0, 0.0, 42.0]], "atoms_Å": ["Zn -8.07 0.16 1.34 held", "O -4.84 1.97 1.00 held", "Zn -3.23 2.58 1.82 held", "O -6.46 -0.66 1.96 held", "Zn -6.45 5.18 3.88 held", "O -6.45 1.94 3.77 held", "Zn -4.84 2.56 4.68 held", "O -8.06 -0.67 4.76 held", "Zn -8.07 -0.03 6.64", "O -4.84 1.94 6.60", "Zn -6.47 2.54 7.56", "O -6.46 4.54 7.60", "Zn -6.37 -0.01 9.45", "O -6.52 1.98 9.45", "Zn -4.87 2.47 10.38", "O -8.07 -0.70 10.37", "Zn -4.84 0.16 1.34 held", "O -4.84 -3.22 1.00 held", "Zn -3.23 -2.62 1.82 held", "O -3.23 -0.66 1.96 held", "Zn -6.45 -0.02 3.88 held", "O -3.22 1.94 3.77 held", "Zn -4.84 -2.64 4.68 held", "O -4.84 -0.67 4.76 held", "Zn -4.83 -0.05 6.66", "O -4.82 -3.23 6.61", "Zn -3.22 2.54 7.59", "O -6.46 -0.67 7.58", "Zn -3.29 -0.07 9.53", "O -3.22 1.92 9.49", "Zn -4.83 -2.56 10.47", "O -4.87 -0.66 10.44", "Zn -1.62 0.16 1.34 held", "O -8.07 1.97 1.00 held", "Zn -6.45 2.58 1.82 held", "O -6.46 4.54 1.96 held", "Zn -3.23 -0.02 3.88 held", "O -3.22 -3.26 3.77 held", "Zn -8.06 2.56 4.68 held", "O -1.61 -0.67 4.76 held", "Zn -1.62 -0.02 6.64", "O -8.08 1.95 6.58", "Zn -3.20 -2.64 7.62", "O -3.20 -0.65 7.62", "Zn -6.49 5.18 9.44", "O -3.18 -3.27 9.52", "Zn -1.62 -2.79 10.71", "O -1.59 -0.75 10.49", "O -4.80 -3.76 12.09", "C -3.73 -3.53 12.80", "O -2.87 -2.66 12.47", "C -3.53 -4.37 14.01", "C -4.48 -5.34 14.40", "C -4.25 -6.13 15.52", "C -3.08 -5.99 16.29", "C -2.15 -5.01 15.89", "C -2.37 -4.22 14.78", "C -2.84 -6.82 17.50", "C -3.85 -7.62 18.06", "C -3.63 -8.38 19.20", "C -2.38 -8.35 19.84", "C -1.36 -7.56 19.30", "C -1.59 -6.81 18.15", "H -5.40 -5.47 13.82", "H -5.01 -6.86 15.79", "H -1.23 -4.84 16.46", "H -1.64 -3.47 14.47", "H -4.85 -7.65 17.61", "H -4.43 -9.00 19.60", "H -2.21 -8.94 20.74", "H -0.38 -7.53 19.77", "H -0.76 -6.23 17.74", "O -5.12 2.19 12.32", "C -5.96 1.28 12.68", "O -7.07 1.06 12.09", "C -5.59 0.49 13.88", "C -5.88 -0.88 14.00", "C -5.50 -1.58 15.14", "C -4.85 -0.94 16.21", "C -4.58 0.44 16.09", "C -4.92 1.13 14.93", "C -4.52 -1.68 17.46", "C -4.56 -3.09 17.51", "C -4.31 -3.77 18.70", "C -4.00 -3.07 19.87", "C -3.93 -1.68 19.83", "C -4.19 -0.99 18.64", "H -6.41 -1.40 13.19", "H -5.73 -2.64 15.19", "H -4.08 0.98 16.89", "H -4.70 2.20 14.85", "H -4.78 -3.67 16.62", "H -4.35 -4.86 18.72", "H -3.81 -3.61 20.80", "H -3.68 -1.11 20.73", "H -4.16 0.10 18.65", "H -7.92 -0.34 11.28", "H -1.64 -0.22 11.33"]}, "run_times": ["rev-vdW-DF2 relaxation of a molecule in VASP, with the learned potential PET-MAD-S choosing the steps, 2 runs (25 atoms): 323 to 347 s each on 32 vCPUs (AMD EPYC).", "single points of a molecule in VASP, in rev-vdW-DF2, optB88-vdW, BEEF-vdW (25 atoms): 504 s on 32 vCPUs (AMD EPYC).", "single points of a molecule in VASP, in r²SCAN+rVV10 (25 atoms): 459 s on 32 vCPUs (AMD EPYC).", "search over packings with the learned potential PET-MAD-S and D3, 12 runs (70 to 130 atoms): 571 to 1,520 s each on 32 vCPUs (AMD EPYC, Intel Xeon).", "rev-vdW-DF2 relaxation in VASP, with the learned potential PET-MAD-S choosing the steps, 12 runs (57 to 130 atoms): 422 to 2,490 s each on 32 vCPUs (AMD EPYC, Intel Xeon).", "rev-vdW-DF2 relaxation in VASP, with the learned potential PET-MAD-S choosing the steps, 6 runs (32 to 48 atoms): 331 to 917 s each on 16 vCPUs (AMD EPYC).", "single points in VASP, in rev-vdW-DF2, optB88-vdW, BEEF-vdW, 4 runs (57 to 130 atoms): 745 to 2,738 s each on 32 vCPUs (AMD EPYC, Intel Xeon).", "single points in VASP, in r²SCAN+rVV10, 6 runs (32 to 130 atoms): 625 to 3,100 s each on 32 vCPUs (AMD EPYC, Intel Xeon).", "single points in VASP, in rev-vdW-DF2, with spin, 3 runs (57 to 130 atoms): 470 to 1,299 s each on 32 vCPUs (AMD EPYC).", "single points in VASP, in rev-vdW-DF2, optB88-vdW, BEEF-vdW, 2 runs (32 to 48 atoms): 1,223 to 1,798 s each on 16 vCPUs (AMD EPYC).", "search over packings with the learned potential PET-MAD-S and D3, 6 runs (43 to 57 atoms): 172 to 565 s each on 16 vCPUs (AMD EPYC, Intel Xeon)."]}